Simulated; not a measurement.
{"formula": "SrPd2Al8", "space_group": "C2/m", "property": "orbital make-up of the electronic states", "method": {"name": "r²SCAN, with Löwdin's projections of the states", "program": "our DFT code", "known_error": "In our tests on 61 crystals, our DFT code and VASP agreed within 0.05 eV on a centre and 1 point on a share nine times in ten, but another choice of orbitals often changes a share by 10 to 60% of itself, and typically moves a centre by 0.1 eV, or by 0.3 for an early metal's d and 0.7 for a metal's p."}, "notes": ["Our DFT code projects the states on free atoms' orbitals, made orthogonal by Löwdin's method, and our own script averages over energy, so counts and shares are approximate.", "A shell's centre is the mean energy of the middle 80% of its filled states, over all its element's atoms, and its marks are the means around their 10% and 90% points. Its count includes its share of the bonds, so a formally empty shell has one too.", "Energies are from the Fermi level, and states are counted down to −12 eV, or −17 for Al 3p. A shell may have gaps between its marks, so its centre is a mean and needn't be a level. Weight in a distant band can pull a mark far out, and the centre too.", "Densities of states are of both spins, and are converged to about 5%, except beside narrow peaks and in dips. Those at the Fermi level are averaged over about 0.1 eV, so beside a steep edge they take in its tail.", "The rest of the states lies in shells that aren't named, such as most elements' outer s, or in no orbital, as between the atoms. Most metals' empty p shells aren't projected on, so their neighbours' counts and shares take in part of that weight.", "The empty d shell of Sr is projected on for the shares, and not for the counts.", "The d shell of Sr is wide enough to take in part of the neighbours' states, so its weight at the Fermi level can be too high."], "values": {"filled_shells": {"Pd 4d": {"electrons_per_atom": 9.3, "centre_eV": -4.28, "lower_mark_eV": -5.5, "upper_mark_eV": -2.7}, "Al 3p": {"electrons_per_atom": 2.2, "centre_eV": -3.41, "lower_mark_eV": -7.5, "upper_mark_eV": -0.7}}, "states_at_the_fermi_level_per_eV_per_atom": 0.26, "mean_states_per_eV_per_atom_in_ranges_from_the_fermi_level": {"−1.5 to 0 eV": 0.38, "−0.3 to 0 eV": 0.3, "0 to 0.3 eV": 0.22, "0 to 1.5 eV": 0.24}, "shares_at_the_fermi_level_percent": {"Al 3p": 66, "Sr 4d": 10, "Pd 4d": 8, "the rest": 16}, "states_at_the_fermi_level_per_eV_per_atom_of_its_element": {"Sr 4d": 0.27, "Pd 4d": 0.11, "Al 3p": 0.23}}, "structure": {"cell": {"a": 11.565, "b": 4.435, "c": 9.334, "beta": 123.71}, "sites": [["Sr", "2a", 0, 0, 0], ["Pd", "4i", 0.1961, 0, 0.7677], ["Al", "4i", 0.0689, 0, 0.4182], ["Al", "4i", 0.2943, 0, 0.3681], ["Al", "4i", 0.3383, 0, 0.1051], ["Al", "4i", 0.3773, 0, 0.6972]], "relaxed_in": "r²SCAN", "starting_structure": "a guess, made by putting other elements into another crystal's structure, and relaxing or resizing it with learned potentials"}, "ground_state": {"method": "r²SCAN", "program": "our DFT code", "energy_above_hull_meV_per_atom": 0, "magnetic_order": "none"}, "notes_on_the_results": {"notes": ["Within 1.5 eV of the Fermi level the density of states, per eV and atom and averaged over about 0.1 eV, is highest (0.49) at −1.30 eV. Within 1.5 eV of the Fermi level it is lowest (0.17) at +0.45 eV."]}, "run_times": {"this_property": ["Our DFT code, r²SCAN single point with density of states, 2 runs (11 atoms, 9×9×9 k-mesh, 16×16×16 k-mesh for the density of states): 63 to 70 s each on 16 vCPUs (AMD EPYC).", "Of these, the runs added for the analysis of the shells (methods run: r²SCAN) used 19 vCPU-minutes.", "Of these, the runs added for the analysis of the Fermi level (methods run: r²SCAN) used 17 vCPU-minutes.", "A calculation may also rest on runs that weren't added for it."]}}